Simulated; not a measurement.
{"property": "nucleation of a metal on a surface: a small cluster, flat against heaped", "metal": "Pd", "atoms": 4, "substrate": "hydroxylated monoclinic HfO₂(-111), with 2.3 terminal OH and 2.3 bridging OH per nm²", "series": ["Pd clusters on hydroxylated monoclinic HfO₂(-111), with 2.3 terminal OH and 2.3 bridging OH per nm², by the number of atoms", "Clusters of 4 atoms on hydroxylated monoclinic HfO₂(-111), with 2.3 terminal OH and 2.3 bridging OH per nm², by the metal", "Clusters of 4 Pd atoms, by the substrate"], "slab": "The slab was cut from the bulk crystal, with 3 trilayers, of which the lowest is held. Water was split on it, at places that were sought with the learned potential PET-MAD and ranked in r²SCAN+rVV10. Its back has the same ending, which is held too. Its cell has 126 atoms. A terminal OH can lean over to bridge two Hf at almost no change of energy, so an adsorbate can move it. On the like face of ZrO₂ every OH is bridging.", "method": "Plane-wave PAW DFT, with a dipole correction, a 2×2 k-mesh and 0.03 eV of Gaussian smearing, from which the energies are extrapolated to none. r²SCAN+rVV10 (cutoff 570 eV) chose the structures. PBEsol (510 eV) and rev-vdW-DF2 (510 eV) relaxed those again wherever they give a value, with no wider search. All are on r²SCAN+rVV10's lattice. HSE06+D3(BJ) (510 eV) gives single points on r²SCAN+rVV10's structures. In the DFT code each final energy had a search for lower electronic states with collinear spins, which doesn't try every magnetic order. There is no spin–orbit, zero-point or thermal term, and no vibrations were calculated. The free atom is in each method's lowest state, which needn't be the real atom's.", "search": "The learned potentials PET-MAD-S v1.6.0 and PET-OMat-S v1.0.0 (with D3) and a third one relaxed 450 random, grown and altered starts, and any that split or came within 4.3 Å of its periodic image was dropped. r²SCAN+rVV10 at 450 eV on a 1×1 k-mesh shifted off Γ began to relax 21 of their low structures, and went on with 9, of which 4 had the full settings. A potential also chose some of the relaxations' steps, but every structure here ends on DFT's own forces (at most 0.06 eV/Å, or 0.08 in the other relaxed methods).", "definitions": "A cluster is heaped if an atom sits on top of others, or stands over 1.2 Å above one and clearly further from the slab, so an upright one counts. Any other is called flat, and can be tilted, puckered or even three-dimensional. Either may be a saddle. One under which a bond of the slab has parted counts apart, as reacted. Reactions, alloying and defects weren't searched for. But for their difference, the energies are of the lower of flat and heaped, and a positive binding is a gain.", "known_errors": "This method missed our own marks against measurements. In r²SCAN+rVV10, dimers' binding on metals had a median error of 47% (0.09 eV; always guessing the measured median gives 34%), too strong in 6 of 14, with the right sign in 10 of 11 changes over 0.1 eV. Lone atoms' binding, nearly all on metals, had a median error of 26% (0.53 eV; always guessing the measured median gives 15%), too strong in 21 of 26, with the right sign in 48 of 62 changes over 0.1 eV. Whether the flat cluster of six is the lower gave the observed wetting in 50 of 59 pairs, and wrongly said 'wets' in 9 and 'does not wet' in 0, while guessing that metals alone are wetted gets 50. No nitride, silica or passivated face was among these. A search of twice the effort from another seed, on 25 random pairs of this sort, ended over 0.1 eV lower for 8 of 129 structures and as much higher for 1 (by at most 1.2 eV, or 11% of that one's binding against free atoms). It found 6 forms that the first hadn't, and missed 3. With a denser mesh (and a metal one layer thicker) or a wider sheet, the binding per atom of 12 clusters of four against free atoms moved by at most 0.09 eV (2%). Heaped less flat moved by at most 0.11 eV (10% of its mean size), but for one case whose new search missed the lowest heap, by 2.0 eV.", "doubts": ["Bulk Pd is magnetic in r²SCAN+rVV10, which the real metal isn't.", "Some of these results are doubtful; see the notes after them."], "energies_eV": {"heaped less flat, for the whole cluster (positive if flat is lower)": {"r²SCAN+rVV10": -0.56, "PBEsol": -0.5, "rev-vdW-DF2": -0.49, "HSE06+D3(BJ)": -0.57}, "binding per atom, against lone adatoms": {"r²SCAN+rVV10": 0.12, "PBEsol": 0.08, "rev-vdW-DF2": 0.1, "HSE06+D3(BJ)": 0.06}, "binding of the last atom, against a lone adatom": {"r²SCAN+rVV10": 0.93, "PBEsol": 0.95, "rev-vdW-DF2": 0.92}, "energy per atom over the bulk metal": {"r²SCAN+rVV10": 1.59, "PBEsol": 1.68, "rev-vdW-DF2": 1.55}, "binding per atom, against free atoms": {"r²SCAN+rVV10": 2.85, "PBEsol": 2.76, "rev-vdW-DF2": 2.47, "HSE06+D3(BJ)": 2.23}, "binding against two clusters, of 2 and 2 atoms": {"r²SCAN+rVV10": 1.17, "PBEsol": 1.09, "rev-vdW-DF2": 1.1, "HSE06+D3(BJ)": 0.92}}, "agreement_on_the_sign": {"heaped less flat, for the whole cluster (positive if flat is lower)": "all 4 methods agree", "binding per atom, against lone adatoms": "all 4 methods agree"}, "structures_in_r²SCAN+rVV10": {"surface_cell_ang": [[11.87, 0.0], [-4.94, 11.03]], "flat": {"shape": "planar", "raised_atoms": 0, "distances_between_neighbours_ang": [2.56, 2.57, 2.59, 2.6, 2.61], "each_atom's_nearest_in_the_slab_ang": ["Hf 2.66, H 2.72, O 2.74", "O 2.16", "O 2.18, H 2.41", "O 2.14"], "heights_over_the_clean_slab's_highest_atom_but_H_ang": [1.1, 0.84, 0.43, 0.77], "largest_move_of_a_slab_atom_but_H_ang": 0.33, "bader_charge_e": 0.04, "atoms'_Hirshfeld_moments_muB": [0.2, -0.4, 0.1, 0.2], "moment_of_the_cell_muB": 0.0, "highest_filled_and_lowest_empty_level_on_the_mesh_from_the_vacuum_eV": [-4.73, -4.01], "binding_within_the_cluster_lifted_off_and_frozen_eV": 6.62, "binding_of_that_frozen_cluster_to_the_slab_eV": 4.21, "distance_to_its_periodic_image_ang": 8.6, "atoms_from_its_middle_ang": ["Pd 0.69 -1.04 0.32", "Pd -0.75 1.09 0.05", "Pd -1.78 -1.27 -0.36", "Pd 1.84 1.23 -0.01"], "nearest_slab_atoms_ang": ["O 3.78 0.65 -0.72", "O -0.31 0.73 -2.04", "O -2.37 -3.35 -0.69", "H -1.54 -3.67 -0.32", "H -2.63 2.48 -1.05", "Hf 0.77 -1.20 -2.34", "H 3.08 -1.34 -0.95", "O -3.34 -0.90 -2.56", "O 2.58 -2.04 -1.40", "H 4.56 0.67 -0.15", "Hf -2.17 -2.74 -2.73", "H -0.98 3.90 -0.27", "O -3.14 1.69 -1.41", "O 2.07 0.35 -2.78", "Hf 0.99 2.24 -2.66", "O -1.79 3.91 -0.79", "O -0.11 -3.21 -2.19", "O 2.99 2.78 -2.59", "Hf -2.11 0.66 -3.05", "O -0.98 -1.15 -3.60"]}, "heaped": {"shape": "three-dimensional", "raised_atoms": 1, "distances_between_neighbours_ang": [2.53, 2.53, 2.55, 2.56, 2.66, 2.66], "each_atom's_nearest_in_the_slab_ang": ["O 2.13", "O 2.21, O 2.29", "O 2.21", "H 4.02"], "heights_over_the_clean_slab's_highest_atom_but_H_ang": [0.8, 0.45, 1.03, 2.73], "largest_move_of_a_slab_atom_but_H_ang": 2.21, "bader_charge_e": -0.04, "atoms'_Hirshfeld_moments_muB": [0.4, 0.4, 0.5, 0.5], "moment_of_the_cell_muB": 2.0, "highest_filled_and_lowest_empty_level_on_the_mesh_from_the_vacuum_eV": [-4.31, -3.56], "binding_within_the_cluster_lifted_off_and_frozen_eV": 7.54, "binding_of_that_frozen_cluster_to_the_slab_eV": 3.85, "distance_to_its_periodic_image_ang": 9.5, "atoms_from_its_middle_ang": ["Pd -0.94 -1.19 -0.45", "Pd -0.32 1.38 -0.80", "Pd 1.51 -0.46 -0.22", "Pd -0.24 0.28 1.48"], "nearest_slab_atoms_ang": ["O -1.03 -1.88 -2.47", "O 3.16 -1.57 -1.16", "O -0.09 1.83 -2.95", "O -1.23 3.35 -1.52", "H 2.08 2.16 -1.21", "H -3.29 -0.33 -1.29", "H 4.00 -1.60 -0.69", "Hf 0.27 -0.24 -3.05", "H -1.66 4.03 -0.99", "O 2.27 0.40 -3.18", "Hf -2.17 2.32 -3.25", "O 2.36 2.86 -1.83", "O -3.86 -0.86 -1.86", "O 1.40 -2.04 -3.10", "Hf 0.70 3.84 -2.83"]}}, "states_in_HSE06+D3(BJ)": {"flat": {"moment_of_the_cell_muB": 0.0, "highest_filled_and_lowest_empty_level_on_the_mesh_from_the_vacuum_eV": [-5.05, -3.51]}, "heaped": {"moment_of_the_cell_muB": 2.0, "highest_filled_and_lowest_empty_level_on_the_mesh_from_the_vacuum_eV": [-4.93, -2.93]}, "clean slab": {"band_edges_from_the_vacuum_on_a_2x2_mesh_through_Gamma_eV": [-7.74, -1.76]}, "D3's_part_of_heaped_less_flat_which_can_jump_with_coordination_eV": 0.21}, "lone_adatom": {"binding_against_the_free_atom_eV": {"r²SCAN+rVV10": 2.72, "PBEsol": 2.68, "rev-vdW-DF2": 2.37, "HSE06+D3(BJ)": 2.17}, "in_r²SCAN+rVV10": {"each_atom's_nearest_in_the_slab_ang": ["O 2.12, O 2.12"], "heights_over_the_clean_slab's_highest_atom_but_H_ang": [0.06], "largest_move_of_a_slab_atom_but_H_ang": 0.81, "bader_charge_e": 0.03, "atoms'_Hirshfeld_moments_muB": [0.0], "moment_of_the_cell_muB": 0.0, "highest_filled_and_lowest_empty_level_on_the_mesh_from_the_vacuum_eV": [-5.51, -2.11]}}, "free_atom's_unpaired_electrons": {"r²SCAN+rVV10": 0.0, "PBEsol": 0.0, "rev-vdW-DF2": 0.0, "HSE06+D3(BJ)": 0.0}, "bulk_metal_cohesive_energy_eV": {"r²SCAN+rVV10": 4.44, "PBEsol": 4.44, "rev-vdW-DF2": 4.02}, "clean_slab_in_r²SCAN+rVV10": {"band_edges_from_the_vacuum_on_a_2x2_mesh_through_Gamma_eV": [-7.01, -2.15]}, "other_runs": "Those of the lone adatom, the clean slab and the other references are in this pair's record of two atoms, and each smaller cluster's in its own.", "notes_on_the_results": {"doubts": ["Under the heaped cluster, a slab atom over 4.5 Å away moved by 0.4 Å, so its energy may include a change of the surface itself."]}, "run_times": ["relaxations with a learned potential, and not DFT, 5 runs (130 atoms): 1 to 27 s each on one shared H100.", "search for a cluster's structures on the learned potential PET-MAD-S v1.6.0 (130 atoms): 1,014 s on 8 vCPUs (AMD EPYC).", "search for a cluster's structures on the learned potential PET-OMat-S v1.0.0 (130 atoms): 701 s on 8 vCPUs (AMD EPYC).", "r²SCAN+rVV10 points of a first look at a cluster, in the DFT code, 11 runs (130 atoms): 13 to 22 s each on one H100.", "r²SCAN+rVV10 points of a first look at a cluster (first steps chosen on PET-MAD-S v1.6.0, corrected to them), in the DFT code, 4 runs (130 atoms): 25 to 31 s each on one H100.", "r²SCAN+rVV10 points of a first look at a cluster (first steps chosen on PET-OMat-S v1.0.0, corrected to them), in the DFT code, 6 runs (130 atoms): 21 to 24 s each on one H100.", "r²SCAN+rVV10 points that relax a cluster (first steps chosen on PET-MAD-S v1.6.0, corrected to them), in the DFT code, 2 runs (130 atoms): 28 to 32 s each on one H100.", "r²SCAN+rVV10 points that relax a cluster, in the DFT code, 3 runs (130 atoms): 14 to 24 s each on one H100.", "r²SCAN+rVV10 points that relax a cluster (first steps chosen on PET-OMat-S v1.0.0, corrected to them), in the DFT code, 4 runs (130 atoms): 28 to 77 s each on one H100.", "r²SCAN+rVV10 points that relax a cluster, with the search for lower states (first steps chosen on PET-MAD-S v1.6.0, corrected to them), in the DFT code, 2 runs (130 atoms): 59 to 61 s each on one H100.", "r²SCAN+rVV10 points that relax a cluster, with the search for lower states, in the DFT code (130 atoms): 63 s on one H100.", "r²SCAN+rVV10 points that relax a cluster, with the search for lower states (first steps chosen on PET-OMat-S v1.0.0, corrected to them), in the DFT code (130 atoms): 150 s on one H100.", "PBEsol points that relax a cluster, with the search for lower states (first steps chosen on PET-MAD-S v1.6.0, corrected to them), in the DFT code (130 atoms): 59 s on one H100.", "rev-vdW-DF2 points that relax a cluster, with the search for lower states (first steps chosen on PET-MAD-S v1.6.0, corrected to them), in the DFT code (130 atoms): 63 s on one H100.", "HSE06+D3(BJ) single point of a cluster on its slab, with the search for lower states, in the DFT code, 2 runs (130 atoms): 179 to 214 s each on one H100.", "r²SCAN+rVV10 single points of a cluster lifted off its slab, with the search for lower states, in the DFT code, 2 runs (4 atoms): 12 to 13 s each on one H100.", "PBEsol points that relax a cluster, with the search for lower states (first steps chosen on PET-OMat-S v1.0.0, corrected to them), in the DFT code (130 atoms): 52 s on one H100.", "rev-vdW-DF2 points that relax a cluster, with the search for lower states (first steps chosen on PET-OMat-S v1.0.0, corrected to them), in the DFT code (130 atoms): 66 s on one H100."]}